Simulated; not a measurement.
{"formula": "La5Ge2P2", "space_group": "Cmce", "property": "Bader charges", "method": {"name": "r²SCAN+rVV10, with Bader's analysis of the density", "program": "our DFT code", "known_error": "In our tests on over 100 crystals, our DFT code's and VASP's mean charges of an element differed by 0.01 e in the median, and by about 0.3 e at most, in perchlorates, where our DFT code's match a calculation with all the electrons."}, "notes": ["Sites are numbered by element in the order of the structure's list, and are given only where an element's atoms differ by 0.05 e or more.", "A Bader charge is not an oxidation state: in a salt it's usually smaller, and in an alloy it also counts how the atoms share the space.", "Our own script averages the atoms' charges, and gives any maximum of the density on a bond between two like atoms of a non-metal or metalloid to those atoms.", "Electrons between the atoms, as in an electride, count as an atom's unless the density has a maximum there."], "structure": {"cell": {"a": 15.088, "b": 7.968, "c": 8.099}, "sites": [["La", "4a", 0, 0, 0], ["La", "16g", 0.1433, 0.1756, 0.3319], ["Ge", "8f", 0, 0.1193, 0.62], ["P", "8d", 0.1997, 0, 0]], "relaxed_in": "r²SCAN+rVV10", "starting_structure": "a guess, made by putting other elements into a known structure and scaling its cell"}, "values": {"mean_charges_e": {"La": 1.36, "Ge": -1.59, "P": -1.81}, "charges_of_unlike_sites_e": {"La1": 1.24, "La2": 1.39}, "mean_basin_volumes_Å3": {"La": 24.0, "Ge": 30.1, "P": 31.7}}, "ground_state": {"method": "r²SCAN+rVV10", "program": "our DFT code", "energy_above_hull_meV_per_atom": 51, "magnetic_order": "none"}, "run_times": {"this_property": ["Our DFT code, r²SCAN+rVV10 single point with Bader charges (18 atoms, 200 k-points): 23 s on 16 vCPUs (AMD EPYC)."]}}